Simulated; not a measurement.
{"property": "ideal shear strength", "host": "BeTe", "host_structure": "zinc-blende", "load": "shear on (1 1 1) along [1 1 -2]", "series": ["Ideal strengths of zinc-blende BeTe", "The ideal strength of zinc-blende crystals in shear on (1 1 1) along [1 1 -2]"], "definition": "The crystal's (1 1 1) planes, whose normal is z, are sheared evenly towards [1 1 -2], which is x, with its atoms and the other five stresses relaxed. The ideal strength is the first peak of the true stress against the engineering strain, along a path that keeps the cell's periodicity and the symmetry that the load leaves. It is an upper bound for a crystal with no defects, and real ones usually fail far below it.", "method": "r²SCAN, PBEsol and RPBE each relaxed the crystal and followed its own path, in VASP 6.6.1 (a patched build), in a cell of 2 atoms with 5,832 k-points and Gaussian smearing of 0.1 eV. All values are from plane waves to 600 eV and the PAW datasets Be and Te (but Te_GW in HSE06). Stresses were corrected for the basis's Pulay stress. An optimiser of ours relaxed whatever the load's symmetry leaves free, until what was left should change the stress by about 1% or 0.02 GPa, though a point, even the peak, can be some 6% high where the crystal is about to give way. The highest point was then nudged, within that symmetry, and relaxed again more tightly. A fall of under 2% or 0.03 GPa isn't counted as a peak. The peak is the highest calculated point, so its strain can be off by half a step, and its stress can be about 2% low. HSE06 is a single point at r²SCAN's peak, on 125 k-points. Its stress is the slope of its energy along that path, with r²SCAN's change to the finer mesh added, so it only estimates its own peak. The runs had no spin, and at the highest stress a start from parallel moments found no lower state. r²SCAN's path was tested near its highest stress, and further back if it was unstable there. The test took the phonons by finite displacements (Phonopy), at the 16 wavevectors of a supercell of 32 atoms with 64 k-points, and long waves in every direction from the elastic constants under that stress. It misses instabilities at other wavevectors, and any that has healed by that strain. Wavevectors are in the conventional cell's reciprocal vectors. Gaps are those on the k-mesh. There is no spin–orbit coupling, zero-point motion or temperature.", "known_errors": "On the cases calculated so far, the main method missed its check against published measurements, most of them taken from abstracts or at second hand: a crystal's lowest limit in shear differed from the stress at an indenter's first pop-in by 38% (1.9 GPa) at the median of 22 crystals, and was the higher in 12, and the order was right in 83% of the pairs whose measurements differ by over 30%. In a sample of cases, a finer k-mesh with less smearing moved most peaks by under 1%, but several metals' by up to 7%. Where a curve pauses, the mesh can also decide whether that pause counts as the first peak, and so change the value severalfold. Single points in a second code, our DFT code, on the same structures gave most peak stresses within 2%, and all over 1 GPa within 6%. Where PBEsol's peak was estimated in the same way as HSE06's, as a test, it missed that functional's own by 1% at the median, but by over 10% in a few cases.", "doubts": ["Some of these results are doubtful; see the notes after them."], "peak_stress_GPa": {"r2SCAN": 7.1, "PBEsol": 6.27, "RPBE": 6.57, "HSE06": 7.21}, "agreement": "The methods span 0.94 GPa, or 14% of their mean size.", "strain_at_the_peak_percent": {"r2SCAN": 45.5, "PBEsol": 52.5, "RPBE": 45.5}, "how_the_path_ends": {"r2SCAN": "The stress falls steeply or the crystal gives way between the peak and a strain of 46.4%.", "PBEsol and RPBE": "The stress passes through a smooth peak."}, "earlier_instability": "In r²SCAN no tested phonon or long wave is clearly unstable at a strain of 38.5%, where the stress is 96% of its highest.", "peak_stress_over_modulus_under_this_load_r2SCAN": 0.197, "unstrained_crystal": {"space_group": "F-43m (216)", "conventional_cell_to_which_the_indices_refer": {"r2SCAN": {"a_ang": 5.663}, "PBEsol": {"a_ang": 5.612}, "RPBE": {"a_ang": 5.72}}, "modulus_under_this_load_from_the_elastic_constants_r2SCAN_GPa": 36, "the_same_from_a_parabola_through_the_path's_first_three_points_r2SCAN_GPa": 36, "structure_r2SCAN": {"cell_ang": [[-1.156, 2.002, 3.269], [-1.156, -2.002, 3.269], [2.312, 0.0, 3.269]], "atoms_ang": ["Be 0.000 0.000 0.000", "Te 0.000 0.000 2.452"]}}, "path_r2SCAN": {"columns": ["strain_percent", "stress_GPa", "energy_meV_per_atom", "volume_change_percent", "strain_along_z_percent", "the_Be–Te_bond_that_stretches_most_ang", "gap_eV"], "rows": ["0.0 | 0.0 | 0.0 | 0.0 | 0.0 | 2.452 | 2.38", "1.4 | 0.5 | 0.5 | 0.0 | 0.0 | 2.452 | 2.28", "3.5 | 1.19 | 3.0 | 0.0 | 0.0 | 2.454 | 2.13", "7.0 | 2.25 | 11.7 | 0.0 | 0.1 | 2.458 | 1.89", "10.5 | 3.16 | 25.3 | 0.0 | 0.2 | 2.465 | 1.65", "14.0 | 3.94 | 43.3 | -0.1 | 0.4 | 2.474 | 1.43", "17.5 | 4.59 | 65.0 | -0.2 | 0.5 | 2.485 | 1.22", "21.0 | 5.13 | 89.8 | -0.4 | 0.5 | 2.497 | 1.03", "24.5 | 5.58 | 117.3 | -0.6 | 0.5 | 2.512 | 0.84", "28.0 | 5.96 | 146.9 | -0.9 | 0.5 | 2.528 | 0.67", "31.5 | 6.28 | 178.2 | -1.2 | 0.4 | 2.546 | 0.5", "35.0 | 6.57 | 211.1 | -1.5 | 0.3 | 2.566 | 0.34", "38.5 | 6.82 | 245.1 | -1.8 | 0.2 | 2.59 | 0.18", "42.0 | 7.04 | 279.9 | -2.2 | 0.2 | 2.62 | 0.04", "45.5 | 7.1 | 315.4 | -2.2 | 0.6 | 2.699 | 0.0"]}, "tests_of_stability_r2SCAN": {"columns": ["strain_percent", "lowest_phonon", "stiffness_of_the_softest_long_wave_GPa"], "rows": ["38.5 | 1.94 THz at q = (0, 0.5, -0.5) | 5.8"]}, "path_PBEsol_strain_percent_and_stress_GPa": "0.0 0.0; 1.4 0.47; 3.5 1.14; 7.0 2.14; 10.5 3.0; 14.0 3.73; 17.5 4.32; 21.0 4.81; 24.5 5.2; 28.0 5.51; 31.5 5.75; 35.0 5.95; 38.5 6.09; 42.0 6.18; 45.5 6.24; 49.0 6.26; 52.5 6.27; 56.0 6.21", "path_RPBE_strain_percent_and_stress_GPa": "0.0 0.0; 1.4 0.46; 3.5 1.12; 7.0 2.12; 10.5 2.99; 14.0 3.74; 17.5 4.37; 21.0 4.89; 24.5 5.32; 28.0 5.67; 31.5 5.95; 35.0 6.18; 38.5 6.37; 42.0 6.53; 44.2 6.56; 45.5 6.57; 46.4 6.53", "at_the_highest_stress_r2SCAN": {"space_group": "Cm (8)", "stresses_xx_yy_zz_yz_xz_xy_GPa_tension_positive": [0.0, 0.0, 0.0, 0.0, 7.1, 0.0], "bonds_in_the_cell_with_their_lengths_unstrained_and_here_ang": ["1 Be–Te: 2.45 to 2.70", "1 Be–Te: 2.45 to 2.57", "2 Be–Te: 2.45 to 2.41"], "structure": {"cell_ang": [[0.407, 2.082, 3.29], [0.407, -2.082, 3.29], [3.649, 0.0, 3.29]], "atoms_ang": ["Be -0.061 0.000 0.034", "Te 1.177 0.000 2.433"]}}, "gaps_there_on_HSE06's_mesh_eV": {"HSE06": 0.54, "r2SCAN": 0.28}, "notes_on_the_results": {"doubts": ["The peak is far out, so a distortion that the path forbids may well set in much earlier."]}, "run_times": ["r²SCAN relaxation of the crystal, in VASP (2 atoms): 111 s on 16 vCPUs (AMD EPYC).", "r²SCAN relaxations along the path, in VASP, 4 runs (2 atoms): 368 to 1,942 s each on 16 vCPUs (AMD EPYC, Intel Xeon).", "r²SCAN single point at the peak, and a trial of moments, in VASP (2 atoms): 382 s on 16 vCPUs (AMD EPYC).", "HSE06 single point at the peak, in VASP (2 atoms): 98 s on 32 vCPUs (Intel Xeon).", "r²SCAN single point at the peak, in VASP (2 atoms): 12 s on 16 vCPUs (AMD EPYC).", "r²SCAN phonons and stiffness of the unstrained crystal, in VASP (32 atoms): 1,080 s on 32 vCPUs (AMD EPYC).", "r²SCAN phonons and stiffness of the strained crystal, in VASP (32 atoms): 1,998 s on 32 vCPUs (Intel Xeon).", "PBEsol relaxation of the crystal, in VASP (2 atoms): 20 s on 16 vCPUs (Intel Xeon).", "PBEsol relaxations along the path, in VASP, 2 runs (2 atoms): 222 to 1,245 s each on 16 vCPUs (AMD EPYC).", "RPBE relaxation of the crystal, in VASP (2 atoms): 37 s on 16 vCPUs (AMD EPYC).", "RPBE relaxations along the path, in VASP, 2 runs (2 atoms): 336 to 1,434 s each on 16 vCPUs (AMD EPYC)."]}